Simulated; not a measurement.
{"property": "ideal shear strength", "host": "W5Si3", "host_structure": "W5Si3-type", "load": "shear on (1 1 0) along [1 -1 1]", "series": ["Ideal strengths of W5Si3-type W5Si3", "The ideal strength of W5Si3-type crystals in shear on (1 1 0) along [1 -1 1]"], "definition": "The crystal's (1 1 0) planes, whose normal is z, are sheared evenly towards [1 -1 1], which is x, with its atoms and the other five stresses relaxed. The ideal strength is the first peak of the true stress against the engineering strain, along a path that keeps the cell's periodicity and the symmetry that the load leaves. It is an upper bound for a crystal with no defects, and real ones usually fail far below it.", "method": "r²SCAN, PBEsol and RPBE each relaxed the crystal and followed its own path, in VASP 6.6.1 (a patched build), in a cell of 16 atoms with 375 k-points and Methfessel–Paxton smearing of 0.2 eV. All values are from plane waves to 600 eV and the PAW datasets W_sv_GW and Si. Stresses were corrected for the basis's Pulay stress. An optimiser of ours relaxed whatever the load's symmetry leaves free, until what was left should change the stress by about 1% or 0.02 GPa, though a point, even the peak, can be some 6% high where the crystal is about to give way. The highest point was then nudged, within that symmetry, and relaxed again more tightly. A fall of under 2% or 0.12 GPa isn't counted as a peak. The peak is the highest calculated point, so its strain can be off by half a step, and its stress can be about 2% low. The runs had no spin, and at the highest stress a start from parallel moments found no lower state. r²SCAN's path was tested near its highest stress, and further back if it was unstable there. The test took the phonons by finite displacements (Phonopy), at Γ alone, and long waves in every direction from the elastic constants under that stress. It misses instabilities at other wavevectors, and any that has healed by that strain. Wavevectors are in the conventional cell's reciprocal vectors. There is no spin–orbit coupling, zero-point motion or temperature.", "known_errors": "On the cases calculated so far, the main method missed its check against published measurements, most of them taken from abstracts or at second hand: a crystal's lowest limit in shear differed from the stress at an indenter's first pop-in by 38% (1.9 GPa) at the median of 22 crystals, and was the higher in 12, and the order was right in 83% of the pairs whose measurements differ by over 30%. In a sample of cases, a finer k-mesh with less smearing moved most peaks by under 1%, but several metals' by up to 7%. Where a curve pauses, the mesh can also decide whether that pause counts as the first peak, and so change the value severalfold. Single points in a second code, our DFT code, on the same structures gave most peak stresses within 2%, and all over 1 GPa within 6%. A metal's first slope is less certain than its peak. ", "peak_stress_GPa": {"r2SCAN": 19.0, "PBEsol": 18.6, "RPBE": 16.6}, "agreement": "The methods span 2.4 GPa, or 13% of their mean size.", "strain_at_the_peak_percent": {"r2SCAN": 22.8, "PBEsol": 21.9, "RPBE": 21.9}, "how_the_path_ends": {"r2SCAN and RPBE": "The stress passes through a smooth peak.", "PBEsol": "The stress falls steeply or the crystal gives way between the peak and a strain of 22.3%."}, "earlier_instability": "In r²SCAN no tested phonon or long wave is clearly unstable at a strain of 21.0%, where the stress is 99% of its highest.", "peak_stress_over_modulus_under_this_load_r2SCAN": 0.132, "unstrained_crystal": {"space_group": "I4/mcm (140)", "conventional_cell_to_which_the_indices_refer": {"r2SCAN": {"a_ang": 9.614, "c_ang": 4.937}, "PBEsol": {"a_ang": 9.599, "c_ang": 4.927}, "RPBE": {"a_ang": 9.704, "c_ang": 4.996}}, "modulus_under_this_load_from_the_elastic_constants_r2SCAN_GPa": 144, "the_same_from_a_parabola_through_the_path's_first_three_points_r2SCAN_GPa": 145, "structure_r2SCAN": {"cell_ang": [[-5.547, -4.641, 0.0], [7.232, 0.0, 0.0], [-0.843, 2.32, 6.798]], "atoms_ang": ["W -2.774 -2.320 3.399", "W 3.616 0.000 3.399", "W -0.946 -0.344 2.034", "W 1.789 -1.977 4.764", "W 4.478 1.626 5.791", "W -3.636 -3.947 1.007", "W -1.069 -3.014 1.007", "W 1.911 0.694 5.791", "W 1.789 -1.977 2.034", "W -0.946 -0.344 4.764", "Si 0.421 -1.160 0.000", "Si 1.264 -3.481 0.000", "Si -3.195 -1.160 5.681", "Si 4.037 -1.160 1.117", "Si 1.050 0.381 3.399", "Si -0.208 -2.702 3.399"]}}, "path_r2SCAN": {"columns": ["strain_percent", "stress_GPa", "energy_meV_per_atom", "volume_change_percent", "strain_along_z_percent", "the_W–Si_bond_that_stretches_most_ang"], "rows": ["0.0 | 0.0 | 0.0 | 0.0 | 0.0 | 2.583", "1.4 | 2.02 | 1.3 | 0.0 | 0.0 | 2.598", "3.5 | 5.0 | 7.8 | 0.1 | 0.1 | 2.621", "7.0 | 9.69 | 30.8 | 0.3 | 0.4 | 2.669", "10.5 | 13.6 | 67.1 | 0.8 | 0.8 | 2.731", "14.0 | 16.3 | 113.7 | 1.4 | 1.5 | 2.809", "17.5 | 17.7 | 166.1 | 2.1 | 2.5 | 2.901", "21.0 | 18.8 | 222.0 | 3.0 | 3.4 | 2.995", "22.8 | 19.0 | 251.1 | 3.5 | 4.1 | 3.065", "24.5 | 18.9 | 280.7 | 4.0 | 4.8 | 3.153"]}, "tests_of_stability_r2SCAN": {"columns": ["strain_percent", "lowest_phonon", "stiffness_of_the_softest_long_wave_GPa"], "rows": ["21.0 | 1.60 THz at Γ | 25.5"]}, "path_PBEsol_strain_percent_and_stress_GPa": "0.0 0.0; 1.4 1.98; 3.5 4.91; 7.0 9.49; 10.5 13.4; 14.0 16.1; 17.5 17.6; 21.0 18.6; 21.9 18.6; 22.3 13.3", "path_RPBE_strain_percent_and_stress_GPa": "0.0 0.0; 1.4 1.79; 3.5 4.44; 7.0 8.58; 10.5 12.0; 14.0 14.4; 17.5 15.7; 21.0 16.5; 21.9 16.6; 22.3 16.6; 22.8 11.8", "at_the_highest_stress_r2SCAN": {"space_group": "P-1 (2)", "stresses_xx_yy_zz_yz_xz_xy_GPa_tension_positive": [-0.02, -0.02, 0.0, 0.0, 19.0, 0.0], "bonds_in_the_cell_with_their_lengths_unstrained_and_here_ang": ["2 W–Si: 2.58 to 3.07", "2 W–Si: 2.53 to 2.97", "2 W–Si: 2.58 to 2.90", "2 W–Si: 2.56 to 2.84", "2 W–W: 2.86 to 3.16", "2 W–Si: 2.56 to 2.81", "2 W–Si: 2.58 to 2.83", "33 more sets", "2 W–Si: 2.53 to 2.39", "2 W–W: 3.02 to 2.84", "2 W–Si: 2.82 to 2.65"], "structure": {"cell_ang": [[-5.654, -4.566, 0.0], [7.309, 0.0, 0.0], [0.719, 2.264, 7.075]], "atoms_ang": ["W -2.064 -2.289 3.562", "W 4.438 -0.013 3.513", "W -0.351 -0.313 2.235", "W 2.725 -1.990 4.841", "W 5.756 1.654 5.955", "W -3.382 -3.956 1.121", "W -0.916 -2.979 1.024", "W 3.291 0.676 6.052", "W 2.338 -1.966 2.157", "W 0.036 -0.336 4.918", "Si 0.373 -1.133 -0.042", "Si 1.283 -3.433 0.042", "Si -2.106 -1.147 5.859", "Si 4.480 -1.155 1.217", "Si 1.905 0.356 3.591", "Si 0.469 -2.658 3.485"]}}, "run_times": ["r²SCAN relaxation of the crystal, in VASP (16 atoms): 1,247 s on 32 vCPUs (AMD EPYC).", "r²SCAN relaxations along the path, in VASP, 8 runs (16 atoms): 1,762 to 4,881 s each on 32 vCPUs (AMD EPYC, Intel Xeon).", "r²SCAN single point at the peak, and a trial of moments, in VASP (16 atoms): 2,337 s on 32 vCPUs (AMD EPYC).", "r²SCAN phonons and stiffness of the unstrained crystal, in VASP (32 atoms): 10,341 s on 32 vCPUs (AMD EPYC).", "r²SCAN phonons and stiffness of the strained crystal, in VASP (16 atoms): 24,236 s on 32 vCPUs (AMD EPYC).", "PBEsol relaxation of the crystal, in VASP (16 atoms): 381 s on 32 vCPUs (AMD EPYC).", "PBEsol relaxations along the path, in VASP, 7 runs (16 atoms): 1,248 to 10,464 s each on 32 vCPUs (AMD EPYC, Intel Xeon).", "RPBE relaxation of the crystal, in VASP (16 atoms): 352 s on 32 vCPUs (AMD EPYC).", "RPBE relaxations along the path, in VASP, 6 runs (16 atoms): 1,442 to 7,296 s each on 32 vCPUs (AMD EPYC, Intel Xeon)."]}